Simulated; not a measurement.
{"series": "Single impacts of Ar at 50 eV on a rearranged form of bare β-Si₃N₄(0001), at 55° from the normal", "what_changes": "the aim, and with it the azimuth", "about": "These values are gathered from the members' own records, and the series may have further members that aren't given here. A pair of members is compared in the methods that have both. The methods disagree on it if two put it in opposite orders, each by more than any stated margin, and it's otherwise too close to tell if one is within that margin. Signs are counted likewise. A percentage is null where the mean size is within the margin. Agreement between methods doesn't show that they're right.", "quantities": [{"quantity": "the projectile's greatest depth beneath the host's highest atom, in Å", "methods_and_checks": ["Each value is from one trajectory of a neutral atom into a slab at rest, by Born–Oppenheimer dynamics in VASP in the functional that is named. It hasn't been checked against measurements."], "members": [{"member": "point 1 of an evenly scattered sequence", "r²SCAN": 0.5}, {"member": "point 2 of an evenly scattered sequence", "note": "Its own record lists a doubt.", "r²SCAN": 1.69}]}, {"quantity": "the greatest kinetic energy of any of the slab's atoms, in eV", "methods_and_checks": ["Each value is from one trajectory of a neutral atom into a slab at rest, by Born–Oppenheimer dynamics in VASP in the functional that is named. It hasn't been checked against measurements."], "members": [{"member": "point 1 of an evenly scattered sequence", "r²SCAN": 9.82}, {"member": "point 2 of an evenly scattered sequence", "note": "Its own record lists a doubt.", "r²SCAN": 13.63}]}, {"quantity": "the potential energy at the step with the greatest force on the projectile, in eV", "methods_and_checks": ["Single points in VASP on structures from one r²SCAN trajectory for each member, counted from the slab at rest and the projectile far away. All the methods share those structures, and what an impact leaves is partly chance, so their agreement doesn't make a jump between members a trend. No such energy has been checked against a measurement."], "members": [{"member": "point 1 of an evenly scattered sequence", "r²SCAN": 26.63, "r²SCAN+rVV10": 26.43, "PBEsol": 25.18, "RPBE": 27.02}, {"member": "point 2 of an evenly scattered sequence", "note": "Its own record lists a doubt.", "r²SCAN": 18.73, "r²SCAN+rVV10": 18.54, "PBEsol": 17.74, "RPBE": 19.21}], "agreement": {"margin": 0.2, "all methods": {"on_each_member's_sign": {"agree": 2, "disagree": 0}, "on_each_pair's_order": {"agree": 1, "disagree": 0}}, "r²SCAN+rVV10 against r²SCAN": {"on_each_member's_sign": {"agree": 2, "disagree": 0}, "on_each_pair's_order": {"agree": 1, "disagree": 0}, "mean_difference": -0.195, "mean_absolute_difference_as_percent_of_the_mean_size": 0.9, "mean_absolute_difference_in_changes_between_members_as_percent_of_their_mean_size": 0.1}, "PBEsol against r²SCAN": {"on_each_member's_sign": {"agree": 2, "disagree": 0}, "on_each_pair's_order": {"agree": 1, "disagree": 0}, "mean_difference": -1.22, "mean_absolute_difference_as_percent_of_the_mean_size": 5.4, "mean_absolute_difference_in_changes_between_members_as_percent_of_their_mean_size": 5.8}, "RPBE against r²SCAN": {"on_each_member's_sign": {"agree": 2, "disagree": 0}, "on_each_pair's_order": {"agree": 1, "disagree": 0}, "mean_difference": 0.435, "mean_absolute_difference_as_percent_of_the_mean_size": 1.9, "mean_absolute_difference_in_changes_between_members_as_percent_of_their_mean_size": 1.1}}}]}